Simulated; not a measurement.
{"reaction": "Ga(C2H5)3 + NH2 → Ga(C2H4)(C2H5)2 + NH3", "what": "Abstraction in the gas: NH2 takes H from C.", "about": "One reaction of two uncharged molecules in the gas. The first is a precursor for atomic layer or chemical vapour deposition, a fragment of one or the product of its earlier exchanges, and the other a co-reactant, etchant, by-product or radical that it may meet. Such reactions run where doses overlap, and are only analogues of those on a surface. The reaction was listed by rule, so the same pair may react faster in another way, and its molecules may never have been made. Each is taken as a monomer, though some, such as BH3 and many of Al's, dimerise. Formulas show which atoms are joined, and no multiple bonds.", "method": {"program": "PySCF 2.15.1, in Gaussian basis sets with density fitting. Elements beyond Kr have scalar-relativistic core potentials, and lighter ones no relativity.", "search": "The learned potential OrbMol-v2 searched each molecule's shapes, conformers and spins. It sought the path from random guesses with the bonds half made, and by drawing the free molecules together, and followed each saddle down on both sides. Isomers of one complex are taken to interconvert freely.", "structures": "The lowest few forms of each molecule and the lowest path's saddles were relaxed in ωB97X-D3(BJ), in def2-TZVP with def2-SVP on C and H. So were that path's intermediates, and the reactants' complex and the deepest one where the potential binds them by over 34 kJ/mol, in one whole spin. That functional also gave the harmonic vibrations (by finite differences), the dipoles, the Mayer bond orders and the Hirshfeld charges, whose free atoms are spherical, spin-restricted Hartree–Fock ones.", "energies": "Single points on those structures in def2-TZVPD, with no counterpoise correction. ωB97M-V is the main method, and each molecule has the spin that is lowest in it. Open shells are unrestricted, and so is a singlet saddle, pair's complex or molecule with a partly filled d shell, where ωB97X-D3(BJ) finds that lower. Those states were tested for stability only in that functional, from which the others start. The d⁰ molecules of Cr, Ru and Os were tested too, unless a doubt says otherwise, but are taken as open shells only where all four functionals prefer that by 8 kJ/mol or more, since exact exchange favours it. Other singlet molecules are restricted and untested. r²SCAN has no exact exchange, and usually puts barriers too low. Spin–orbit coupling is left out, but for the levels of free O, OH and halogen atoms, which are from separate first-order PBE0 runs in our DFT code.", "thermal_terms": "Ideal gases at 1 bar, of rigid rotors with unscaled harmonic vibrations, each in one conformer. The entropy of modes under about 100 cm⁻¹ is damped by Grimme's formula. All the methods share these terms.", "rates": "Transition-state theory from the free reactants over each saddle, with Eckart's tunnelling. That is in series with their meeting, as hard spheres 5 Å across, and with the products' parting, by detailed balance with such a meeting (or for a single product, with its falling apart at kT/h). They're forward rates, in the limit of high pressure, with any complex in a steady state. An error of 10 kJ/mol changes one eightfold at 300 °C. The shared entropies' error can be tenfold too, and isn't in the spread."}, "known_errors": ["Against measurements on small molecules, ωB97M-V missed three of our five marks. Its reaction enthalpies are off by 7 kJ/mol on average (8%) in 27 cases with no transition metal, which passed, and by 20 (24%) in 14 with one, which missed. Its 16 rates of abstraction are off threefold on average, which passed. Its 12 other rates are off twentyfold, and their changes between like cases by 106%, which missed. The worst are its only two of transition metals: Ti(NMe2)4 with NH3 is ten million times too slow, for no known reason, and Fe(CO)4 with H2, which changes spin, 20,000 times too fast. Its 20 activation energies are off by 7 kJ/mol (42%), which missed. In that order CCSD(T), which lacks that Ti case, is off by 6%, 16%, elevenfold, eightfold and 21%. Four more cases have no calculated rate. Nearly all the rates are of silanes and germanes, and none is of Mo, W, Ru, Rh or Ir, nor of an exchange between centres, a silylation, an addition to an oxo or a transfer of O.", "In 47 random cases with a rate, most of them small, a separate search from other random starts gave one over ten times higher in 1 (2%), by 300,000 times, and over ten times lower in 2.", "DFT refines only the potential's lowest saddle for a stage, unless that fails. "], "molecules": {"Ga(C2H5)3": {"spin": "singlet", "reacting_bonds": ["C–H 1.10 Å, order 0.97"], "charges_e": ["Ga +0.50", "C -0.13"], "dipole_D": 0.0, "symmetry_number": 3}, "NH2": {"spin": "doublet", "dipole_D": 1.95, "symmetry_number": 2}, "Ga(C2H4)(C2H5)2": {"spin": "doublet", "charges_e": ["Ga +0.42"], "dipole_D": 0.23, "symmetry_number": 1}, "NH3": {"spin": "singlet", "reacting_bonds": ["N–H 1.01 Å, order 1.00"], "charges_e": ["N -0.33"], "dipole_D": 1.7, "symmetry_number": 3}}, "reaction_enthalpy_at_298_K_kJ_mol": {"ωB97M-V": -75.0, "PW6B95-D3(BJ)": -82.3, "PBE0-D3(BJ)": -75.6, "r²SCAN-D4": -76.1, "range": "7.3 kJ/mol, 9% of their mean size", "signs": "agree"}, "of_which_zero_point_kJ_mol": 8.4, "reaction_entropy_at_298_K_J_mol_K": -4.4, "ωB97M-V_reaction_free_energy_at_1_bar_kJ_mol": {"100 °C": -73.8, "200 °C": -74.1, "300 °C": -74.6, "400 °C": -75.2}, "paths": [{"whole_spin": "doublet", "tries": 224, "path": "The lowest found. A lower one may exist.", "stages": [{"saddle_between": "the reactants' complex and the products' complex, by descents on the potential, whose saddle is like this one", "imaginary_mode_cm-1": "1213i", "enthalpy_over_the_free_reactants_at_298_K_kJ_mol": {"ωB97M-V": -55.2, "PW6B95-D3(BJ)": -64.9, "PBE0-D3(BJ)": -71.0, "r²SCAN-D4": -80.0, "range": "24.8 kJ/mol, 37% of their mean size", "signs": "agree"}, "of_which_zero_point_kJ_mol": 3.9, "entropy_at_298_K_J_mol_K": -165.9, "parting": ["C–H 1.31 Å, order 0.62"], "forming": ["N–H 1.44 Å, order 0.31"], "other_bonds_between_the_two": ["Ga–N 1.98 Å, order 0.75"], "charge_on_the_first_reactants_atoms_e": 0.08, "spin_on_them": 0.89, "structure_Å": "Ga 0.00 0.00 0.00; C 0.51 1.74 -0.79; H 0.19 1.76 -1.84; H -0.07 2.54 -0.29; C 2.01 2.04 -0.69; H 2.61 1.26 -1.17; H 2.34 2.10 0.36; H 2.28 3.00 -1.16; C 1.18 -1.53 -1.25; H 1.54 -0.84 -2.02; H 0.32 -2.15 -1.55; C 2.10 -2.04 -0.27; H 1.80 -1.36 0.81; H 1.95 -3.08 0.06; H 3.16 -1.78 -0.42; C -1.80 -0.81 0.16; H -2.46 -0.11 0.70; H -2.24 -0.89 -0.86; C -1.80 -2.17 0.85; H -1.42 -2.10 1.88; H -2.80 -2.63 0.90; H -1.15 -2.89 0.33; N 1.09 -0.40 1.61; H 0.61 -0.81 2.40; H 1.68 0.34 1.95"}], "lowest_complexes_found": [{"what": "the products' complex", "enthalpy_over_the_free_reactants_at_298_K_kJ_mol": {"ωB97M-V": -126.7, "PW6B95-D3(BJ)": -125.5, "PBE0-D3(BJ)": -130.4, "r²SCAN-D4": -133.6, "range": "8.1 kJ/mol, 6% of their mean size", "signs": "agree"}, "entropy_at_298_K_J_mol_K": -135.0, "parting": ["C–H 2.44 Å, order 0.09"], "forming": ["N–H 1.02 Å, order 0.94"], "other_bonds_between_the_two": ["Ga–N 2.16 Å, order 0.42"], "charge_on_the_first_reactants_atoms_e": -0.11, "spin_on_them": 0.98}, {"what": "the reactants' complex", "enthalpy_over_the_free_reactants_at_298_K_kJ_mol": {"ωB97M-V": -121.1, "PW6B95-D3(BJ)": -124.5, "PBE0-D3(BJ)": -122.0, "r²SCAN-D4": -132.2, "range": "11.1 kJ/mol, 9% of their mean size", "signs": "agree"}, "entropy_at_298_K_J_mol_K": -125.9, "parting": ["C–H 1.10 Å, order 0.96"], "forming": ["N–H 3.10 Å, order 0.00"], "other_bonds_between_the_two": ["Ga–N 1.84 Å, order 1.13"], "charge_on_the_first_reactants_atoms_e": 0.22, "spin_on_them": 0.95}]}], "rates": {"°C": [100, 200, 300, 400], "log10_rate_constant_cm3_per_molecule_and_s": {"ωB97M-V": [-9.2, -9.3, -9.7, -10.1], "PW6B95-D3(BJ)": [-9.2, -9.2, -9.3, -9.5], "PBE0-D3(BJ)": [-9.2, -9.2, -9.2, -9.3], "r²SCAN-D4": [-9.2, -9.2, -9.1, -9.2], "range": [0.0, 0.1, 0.6, 0.9]}, "ωB97M-V_log10_chance_per_collision": [0.0, -0.1, -0.5, -1.0], "ωB97M-V_limited_at_300_°C_by": "a saddle", "ωB97M-V_tunnelling_factor_at_the_highest_saddle": [1.0, 1.0, 1.0, 1.0]}, "doubts": ["Some of these results are doubtful; see the notes after them."], "notes_on_the_results": {"doubts": ["Its highest saddle lies below the free reactants in electronic energy, where transition-state theory overstates the rate. No barrier was sought on the way into the complex before it."]}, "run_times": ["search over shapes, conformers and spins, with the learned potential OrbMol-v2, 4 runs (3 to 22 atoms): 9 to 103 s each on 4 vCPUs (AMD EPYC, Intel Xeon).", "ωB97X-D3(BJ) relaxations and vibrations, and single points in four functionals, in PySCF, 2 runs (21 to 22 atoms): 920 to 1,628 s each on 8 vCPUs (AMD EPYC).", "ωB97X-D3(BJ) relaxations and vibrations, and single points in four functionals, in PySCF, 2 runs (3 to 4 atoms): 12 to 16 s each on 4 vCPUs (AMD EPYC).", "search for a reaction's path, with the learned potential OrbMol-v2, 2 runs (25 atoms): 684 to 770 s each on 16 vCPUs (AMD EPYC, Intel Xeon).", "ωB97X-D3(BJ) saddle search and vibrations, and single points in four functionals, in PySCF (25 atoms): 3,534 s on 8 vCPUs (Intel Xeon).", "ωB97X-D3(BJ) relaxation of a complex, its vibrations, and single points in four functionals, in PySCF, 2 runs (25 atoms): 2,582 to 3,016 s each on 8 vCPUs (AMD EPYC)."]}